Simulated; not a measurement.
{"material": "P-6m2 LiPd(10-10) on P4mm PbTiO₃(100)", "family": "metals on semiconductors and insulators", "design": {"substrate": "PbTiO3", "film": "LiPd", "fit": 1}, "method": "One abrupt interface between two stoichiometric slabs in vacuum, at 0 K, with the film strained to the substrate. Indices are on the axes of each space group's standard setting. Each crystal was relaxed beforehand in r²SCAN+rVV10 in VASP. The learned potential PET-MAD ranked its faces and endings, and with D3 chose the arrangement, and but for magnetic metals and some other magnets set the film's thinning and inner displacements and each slab's far face, which DFT holds as they are. r²SCAN+rVV10 in our DFT code (PAW, 480 eV, dipole correction) relaxed up to 6 Å on each side of the interface, and the same atoms of each slab alone, for up to three pairs of endings. The values are those of the pair with the highest work of separation less the cost of its two cuts, which is the potential's less what the bare slabs gain in DFT. Band edges are those of the unstrained bulk crystals in HSE06, plus any spin–orbit shift from r²SCAN in VASP, lined up by the atoms' potentials in each slab's middle, and followed to the interface along any field there.", "check_against_measurements": {"summary": "The barriers were compared with published measurements on 249 pairs, whatever face was measured and with a pair's two barriers related by its measured gap, and were 0.45 eV off for electrons and 0.53 for holes (root mean square), with the largest misses on wide gaps. Their differences between two substrates under one metal beat predicting none, though for electrons only narrowly without the gaps of over 5 eV, but those between two metals on one substrate didn't: they were 0.44 eV off against 0.38, though 70% of those measured at 0.2 eV or more had the right sign. The works were compared with those of 62 pairs, mostly from liquid drops on ceramics or glass and then raised by 28% (the median by which the solid metals' calculated surface energies exceed their liquids' measured surface tensions), and were 0.76 J/m² too high on average, most of all on nitrides, SiC and diamond, and their differences were worse than predicting none (1.04 against 0.54 J/m²). The dipole is unchecked. Where two metals' barriers were calculated to differ by 0.65 eV or more, the measured difference was typically a third of that, so a ranking of metals is the calculation's, and may not hold in real contacts. The 25 electron barriers that were calculated at 0.6 eV or less, with 1.5 eV or more for holes, were 0.5 eV too low on average. About a fifth of the library was added after this comparison: most of its magnets, ordered alloys and semimetals, every crystal of over 24 atoms, and those with Pr, Nd or a noble gas. Eleven electron barriers with those metals, seven of them Cr's, were then 0.77 eV off, or 0.43 without Cr on BN, which was 2.2 eV too low. Three more were stopped unfinished.", "properties": {"electron barrier": {"bar": "missed, with an error in a change of substrate of 0.63 eV, against a bar of 0.40 and 1.31 for predicting no change", "least_change_taken_as_resolved": "0.65 eV"}, "hole barrier": {"bar": "missed, with an error in a change of substrate of 0.80 eV, against a bar of 0.40 and 1.71 for predicting no change", "least_change_taken_as_resolved": "0.8 eV"}}, "failed": {"a barrier's change between two metals on one substrate": "an error of 0.44 eV, against a bar of 0.40 and 0.38 for predicting no change", "work of separation": "an error in a change of 1.04 J/m², against a bar of 0.45 and 0.54 for predicting no change"}}, "known_limit": "Against measurements of liquid metals on crystals with a gap, this method's works of separation did worse than predicting no change. They are those of ideal, clean faces, and can be many times the measured ones, above all on diamond, SiC and nitrides.", "warnings": ["Nothing tests how far the two crystals would react in time, or whether this interface could be grown. Other faces, endings or oxygen contents can give very different values."], "caution": "Some of these results are doubtful; see the notes after them.", "substrate": {"formula": "PbTiO3", "space_group": "P4mm", "lattice_lengths_A": [3.895, 3.895, 4.133], "face": "(100)", "cells_in_the_ending": 1, "outer_planes_before_relaxing": "TiO₂, PbO at 1.9 Å", "on_the_relaxed_bare_face": "each element's outermost atom lies at a depth of 0.0 Å for O, 0.2 Å for Ti and 1.8 Å for Pb", "hse06_gap_eV": 2.86, "r2scan_rvv10_gap_without_spin_orbit_coupling_eV": 2.0, "spin_orbit_coupling_included": true, "bare_ionisation_energy_eV": 6.12, "bare_electron_affinity_eV": 3.27}, "film": {"formula": "LiPd", "space_group": "P-6m2", "lattice_lengths_A": [2.76, 2.76, 4.127], "face": "(10-10)", "cells_in_the_ending": 1, "outer_planes_before_relaxing": "Pd, Li at 0.8 Å, Pd at 2.4 Å", "on_the_relaxed_bare_face": "each element's outermost atom lies at a depth of 0.0 Å for Li and 1.0 Å for Pd", "note": "The lattice lengths are the unstrained crystal's, and the bare levels the strained film's.", "bare_work_function_eV": 3.12}, "fit": "7 cells of LiPd(10-10) on 5 of PbTiO₃(100), with [0001] along [001], in 80.5 Å² and 195 atoms; the film is strained by +0.8% and +0.1% in the plane and −0.3% along its normal", "values": {"electron_barrier_eV": 0.38, "hole_barrier_eV": 2.48, "work_of_separation_J_per_m2": 1.87, "shortest_distance_across_A": 1.83, "interface_dipole_eV": -0.52}, "standard_errors": {"electron_barrier_eV": 0.2, "hole_barrier_eV": 0.2, "interface_dipole_eV": 0.2}, "definitions": {"electron_barrier_eV": "The substrate's conduction edge less the Fermi level.", "hole_barrier_eV": "The Fermi level less the substrate's valence edge.", "work_of_separation_J_per_m2": "The energy to part the interface into two relaxed slabs, with the film still strained.", "shortest_distance_across_A": "The shortest distance between an atom of the substrate and one of the film.", "interface_dipole_eV": "How far joining raises the film's levels against the substrate's, from where a common vacuum level puts them.", "standard_errors": "Rough allowances for tied endings, a field in a slab, charge in r²SCAN's bands or a semimetal's gap on the k-mesh. They aren't statistical, and leave out the method's own error."}, "search": ["the learned potential PET-MAD, with D3's dispersion, relaxed 32 placings of 2 pairs of endings, and has a work of separation of 2.20 J/m² for this one", "PbTiO₃ ends, before relaxing and in one cell of its face, in TiO₂, PbO at 1.9 Å", "LiPd ends, before relaxing and in one cell of its face, in Pd, Li at 0.8 Å, Pd at 2.4 Å"], "other_endings": ["in the same DFT with PbTiO₃ ending in PbO, TiO₂ at 1.9 Å, which ranks 0.77 J/m² behind: electron barrier 1.28 eV, hole barrier 1.57 eV, dipole −0.43 eV and work of separation 1.10 J/m², with a bare ionisation energy of 5.13 eV for PbTiO₃ and Li–O nearest across (its joined cell's furthest atom, of Li, moved 1.58 Å; less sure, for a rearranged joined cell and a rearranged bare slab)"], "bonding": "shortest distance across 1.83 Å (Li–O, the film's atom first); contacts within 1.17 times their covalent radii and 0.7 Å of both atoms' shortest: Li–O 14.9 per nm² at 1.83–2.24 Å, Pd–Ti 8.7 per nm² at 2.59–3.02 Å", "structure": {"cell_A": [[0.0, 4.133, 0.0], [-19.477, 0.0, 0.0], [0.0, 0.0, 43.2]], "symbols": "Pb O Ti O O Pb O Ti O O Pb O Ti O O Pb O Ti O O Pb O Ti O O Pb O Ti O O Pb O Ti O O Pb O Ti O O Pb O Ti O O Pb O Ti O O Pb O Ti O O Pb O Ti O O Pb O Ti O O Pb O Ti O O Pb O Ti O O Pb O Ti O O Pb O Ti O O Pb O Ti O O Pb O Ti O O Pb O Ti O O Pb O Ti O O Pb O Ti O O Pb O Ti O O Pb O Ti O O Pb O Ti O O Li Pd Li Pd Li Pd Li Pd Li Pd Li Pd Li Pd Li Pd Li Pd Li Pd Li Pd Li Pd Li Pd Li Pd Li Pd Li Pd Li Pd Li Pd Li Pd Li Pd Li Pd Li Pd Li Pd Li Pd Li Pd Li Pd Li Pd Li Pd Li Pd Li Pd Li Pd Li Pd Li Pd Li Pd Li Pd", "substrate_atoms": 125, "positions_from_the_learned_potential_A": [[-15.57, 3.96, 6.82], [-13.64, 2.58, 6.8], [-13.63, 2.21, 8.65], [-13.64, 0.44, 8.67], [-15.58, 2.58, 8.68], [-15.57, 4.12, 10.68], [-13.64, 2.56, 10.66], [-13.63, 2.23, 12.59], [-13.63, 0.44, 12.59], [-15.58, 2.54, 12.59], [-15.58, 0.02, 14.54], [-13.63, 2.54, 14.54], [-13.63, 2.23, 16.49], [-13.63, 0.44, 16.49], [-15.58, 2.54, 16.49], [-15.58, 0.02, 18.43], [-13.63, 2.54, 18.43], [-13.63, 2.23, 20.37], [-13.63, 0.46, 20.39], [-15.58, 2.55, 20.4], [-15.55, 0.0, 22.29], [-13.61, 2.57, 22.35], [-13.62, 2.27, 24.32], [-13.64, 0.48, 24.32], [-15.59, 2.6, 24.3], [-11.68, 3.96, 6.82], [-9.74, 2.58, 6.8], [-9.73, 2.21, 8.65], [-9.74, 0.44, 8.67], [-11.69, 2.58, 8.68], [-11.68, 4.12, 10.68], [-9.74, 2.56, 10.66], [-9.74, 2.23, 12.59], [-9.74, 0.44, 12.59], [-11.69, 2.54, 12.59], [-11.69, 0.02, 14.54], [-9.74, 2.54, 14.54], [-9.74, 2.23, 16.49], [-9.74, 0.44, 16.49], [-11.69, 2.54, 16.49], [-11.69, 0.02, 18.43], [-9.74, 2.54, 18.43], [-9.75, 2.23, 20.35], [-9.74, 0.45, 20.38], [-11.69, 2.55, 20.38], [-11.7, 0.0, 22.34], [-9.75, 2.56, 22.32], [-9.7, 2.26, 24.22], [-9.66, 0.47, 24.3], [-11.64, 2.62, 24.35], [-7.78, 3.96, 6.82], [-5.85, 2.58, 6.8], [-5.84, 2.21, 8.65], [-5.85, 0.44, 8.67], [-7.79, 2.58, 8.68], [-7.78, 4.12, 10.68], [-5.85, 2.56, 10.66], [-5.84, 2.23, 12.59], [-5.84, 0.44, 12.59], [-7.79, 2.54, 12.59], [-7.79, 0.02, 14.54], [-5.84, 2.54, 14.54], [-5.84, 2.23, 16.49], [-5.84, 0.44, 16.49], [-7.79, 2.54, 16.49], [-7.79, 0.02, 18.43], [-5.84, 2.54, 18.43], [-5.83, 2.23, 20.35], [-5.85, 0.45, 20.38], [-7.79, 2.55, 20.39], [-7.78, 0.02, 22.22], [-5.84, 2.56, 22.32], [-5.88, 2.26, 24.23], [-5.92, 0.47, 24.3], [-7.79, 2.59, 24.26], [-3.89, 3.96, 6.82], [-1.95, 2.58, 6.8], [-1.94, 2.21, 8.65], [-1.95, 0.44, 8.67], [-3.9, 2.58, 8.68], [-3.89, 4.12, 10.68], [-1.95, 2.56, 10.66], [-1.95, 2.23, 12.59], [-1.95, 0.44, 12.59], [-3.9, 2.54, 12.59], [-3.9, 0.02, 14.54], [-1.95, 2.54, 14.54], [-1.95, 2.23, 16.49], [-1.95, 0.44, 16.49], [-3.9, 2.54, 16.49], [-3.9, 0.02, 18.43], [-1.95, 2.54, 18.43], [-1.95, 2.23, 20.37], [-1.95, 0.46, 20.39], [-3.89, 2.55, 20.38], [-3.87, 0.0, 22.34], [-1.97, 2.57, 22.35], [-1.95, 2.27, 24.32], [-1.94, 0.48, 24.32], [-3.93, 2.62, 24.35], [-19.47, 3.96, 6.82], [-17.53, 2.58, 6.8], [-17.53, 2.21, 8.65], [-17.54, 0.44, 8.67], [-0.0, 2.58, 8.68], [-19.47, 4.12, 10.68], [-17.53, 2.56, 10.66], [-17.53, 2.23, 12.59], [-17.53, 0.44, 12.59], [0.0, 2.54, 12.59], [0.0, 0.02, 14.54], [-17.53, 2.54, 14.54], [-17.53, 2.23, 16.49], [-17.53, 0.44, 16.49], [0.0, 2.54, 16.49], [0.0, 0.02, 18.43], [-17.53, 2.54, 18.43], [-17.53, 2.23, 20.36], [-17.53, 0.45, 20.38], [-0.01, 2.56, 20.4], [-0.03, 4.13, 22.29], [-17.53, 2.56, 22.32], [-17.52, 2.26, 24.23], [-17.52, 0.46, 24.33], [-19.46, 2.6, 24.3], [-2.21, 2.33, 36.4], [-0.82, 0.26, 35.45], [-0.81, 2.33, 33.93], [-2.2, 0.26, 33.1], [-2.2, 2.33, 31.53], [-0.79, 0.26, 30.75], [-0.83, 2.33, 29.24], [-2.21, 0.27, 28.44], [-19.07, 0.15, 25.48], [-0.78, 2.32, 26.88], [-4.99, 2.33, 36.4], [-3.6, 0.26, 35.45], [-3.59, 2.33, 33.93], [-4.99, 0.26, 33.1], [-4.99, 2.33, 31.53], [-3.62, 0.26, 30.75], [-3.62, 2.33, 29.24], [-4.99, 0.26, 28.26], [-2.11, 0.25, 26.12], [-3.54, 2.28, 26.88], [-7.77, 2.33, 36.4], [-6.38, 0.26, 35.45], [-6.37, 2.33, 33.93], [-7.77, 0.26, 33.1], [-7.77, 2.33, 31.53], [-6.39, 0.26, 30.7], [-6.38, 2.32, 29.21], [-7.77, 0.26, 28.2], [-4.62, 0.13, 25.63], [-6.35, 2.33, 26.85], [-10.56, 2.33, 36.4], [-9.17, 0.26, 35.45], [-9.16, 2.33, 33.93], [-10.55, 0.26, 33.1], [-10.55, 2.33, 31.53], [-9.15, 0.26, 30.7], [-9.16, 2.32, 29.21], [-10.55, 0.26, 28.27], [-7.78, 0.18, 25.38], [-9.2, 2.33, 26.85], [-13.34, 2.33, 36.4], [-11.95, 0.26, 35.45], [-11.94, 2.33, 33.93], [-13.33, 0.26, 33.1], [-13.33, 2.33, 31.53], [-11.92, 0.26, 30.75], [-11.92, 2.33, 29.24], [-13.34, 0.27, 28.43], [-10.92, 0.14, 25.65], [-12.0, 2.28, 26.88], [-16.12, 2.33, 36.4], [-14.73, 0.26, 35.45], [-14.72, 2.33, 33.93], [-16.12, 0.26, 33.1], [-16.12, 2.33, 31.53], [-14.75, 0.26, 30.75], [-14.71, 2.33, 29.24], [-16.12, 0.27, 28.25], [-13.43, 0.25, 26.11], [-14.76, 2.33, 26.88], [-18.9, 2.33, 36.4], [-17.51, 0.26, 35.45], [-17.5, 2.33, 33.93], [-18.9, 0.26, 33.1], [-18.9, 2.33, 31.53], [-17.51, 0.26, 30.71], [-17.51, 2.33, 29.23], [-18.9, 0.27, 28.26], [-15.95, 0.15, 25.46], [-17.51, 2.34, 26.86]], "relaxed_positions_A": [[-15.57, 3.96, 6.82], [-13.64, 2.58, 6.8], [-13.63, 2.21, 8.65], [-13.64, 0.44, 8.67], [-15.58, 2.58, 8.68], [-15.57, 4.12, 10.68], [-13.64, 2.56, 10.66], [-13.63, 2.23, 12.59], [-13.63, 0.44, 12.59], [-15.58, 2.54, 12.59], [-15.58, 0.02, 14.54], [-13.63, 2.54, 14.54], [-13.63, 2.23, 16.49], [-13.63, 0.44, 16.49], [-15.58, 2.54, 16.49], [-15.58, 0.02, 18.43], [-13.63, 2.54, 18.43], [-13.63, 2.23, 20.38], [-13.63, 0.46, 20.39], [-15.57, 2.55, 20.39], [-15.56, 0.01, 22.3], [-13.61, 2.56, 22.35], [-13.62, 2.26, 24.3], [-13.65, 0.47, 24.33], [-15.59, 2.59, 24.27], [-11.68, 3.96, 6.82], [-9.74, 2.58, 6.8], [-9.73, 2.21, 8.65], [-9.74, 0.44, 8.67], [-11.69, 2.58, 8.68], [-11.68, 4.12, 10.68], [-9.74, 2.56, 10.66], [-9.74, 2.23, 12.59], [-9.74, 0.44, 12.59], [-11.69, 2.54, 12.59], [-11.69, 0.02, 14.54], [-9.74, 2.54, 14.54], [-9.74, 2.23, 16.49], [-9.74, 0.44, 16.49], [-11.69, 2.54, 16.49], [-11.69, 0.02, 18.43], [-9.74, 2.54, 18.43], [-9.75, 2.23, 20.37], [-9.74, 0.45, 20.37], [-11.69, 2.56, 20.38], [-11.69, 0.01, 22.35], [-9.75, 2.56, 22.32], [-9.7, 2.25, 24.25], [-9.66, 0.45, 24.3], [-11.65, 2.61, 24.33], [-7.78, 3.96, 6.82], [-5.85, 2.58, 6.8], [-5.84, 2.21, 8.65], [-5.85, 0.44, 8.67], [-7.79, 2.58, 8.68], [-7.78, 4.12, 10.68], [-5.85, 2.56, 10.66], [-5.84, 2.23, 12.59], [-5.84, 0.44, 12.59], [-7.79, 2.54, 12.59], [-7.79, 0.02, 14.54], [-5.84, 2.54, 14.54], [-5.84, 2.23, 16.49], [-5.84, 0.44, 16.49], [-7.79, 2.54, 16.49], [-7.79, 0.02, 18.43], [-5.84, 2.54, 18.43], [-5.83, 2.23, 20.37], [-5.84, 0.45, 20.37], [-7.79, 2.55, 20.38], [-7.79, 0.02, 22.24], [-5.83, 2.56, 22.31], [-5.88, 2.25, 24.25], [-5.91, 0.45, 24.31], [-7.79, 2.58, 24.22], [-3.89, 3.96, 6.82], [-1.95, 2.58, 6.8], [-1.94, 2.21, 8.65], [-1.95, 0.44, 8.67], [-3.9, 2.58, 8.68], [-3.89, 4.12, 10.68], [-1.95, 2.56, 10.66], [-1.95, 2.23, 12.59], [-1.95, 0.44, 12.59], [-3.9, 2.54, 12.59], [-3.9, 0.02, 14.54], [-1.95, 2.54, 14.54], [-1.95, 2.23, 16.49], [-1.95, 0.44, 16.49], [-3.9, 2.54, 16.49], [-3.9, 0.02, 18.43], [-1.95, 2.54, 18.43], [-1.95, 2.23, 20.38], [-1.95, 0.46, 20.39], [-3.89, 2.56, 20.38], [-3.89, 0.01, 22.35], [-1.97, 2.56, 22.35], [-1.96, 2.26, 24.3], [-1.93, 0.47, 24.33], [-3.93, 2.61, 24.33], [-19.47, 3.96, 6.82], [-17.53, 2.58, 6.8], [-17.53, 2.21, 8.65], [-17.54, 0.44, 8.67], [-0.0, 2.58, 8.68], [-19.47, 4.12, 10.68], [-17.53, 2.56, 10.66], [-17.53, 2.23, 12.59], [-17.53, 0.44, 12.59], [0.0, 2.54, 12.59], [0.0, 0.02, 14.54], [-17.53, 2.54, 14.54], [-17.53, 2.23, 16.49], [-17.53, 0.44, 16.49], [0.0, 2.54, 16.49], [0.0, 0.02, 18.43], [-17.53, 2.54, 18.43], [-17.53, 2.23, 20.37], [-17.53, 0.45, 20.37], [-0.01, 2.55, 20.39], [-0.02, 4.14, 22.3], [-17.53, 2.56, 22.31], [-17.52, 2.26, 24.25], [-17.52, 0.45, 24.31], [-19.46, 2.59, 24.27], [-2.21, 2.32, 36.45], [-0.82, 0.26, 35.51], [-0.81, 2.33, 33.99], [-2.21, 0.26, 33.16], [-2.21, 2.33, 31.59], [-0.79, 0.26, 30.8], [-0.84, 2.33, 29.25], [-2.21, 0.27, 28.48], [-19.08, 0.14, 25.47], [-0.79, 2.31, 26.88], [-4.99, 2.32, 36.45], [-3.6, 0.26, 35.51], [-3.59, 2.33, 33.99], [-4.99, 0.26, 33.16], [-4.99, 2.33, 31.59], [-3.62, 0.26, 30.8], [-3.62, 2.34, 29.23], [-4.99, 0.26, 28.3], [-2.12, 0.24, 26.14], [-3.54, 2.26, 26.85], [-7.78, 2.32, 36.45], [-6.39, 0.26, 35.51], [-6.38, 2.33, 33.99], [-7.77, 0.26, 33.16], [-7.77, 2.33, 31.59], [-6.39, 0.26, 30.75], [-6.39, 2.32, 29.24], [-7.77, 0.25, 28.24], [-4.65, 0.13, 25.66], [-6.34, 2.33, 26.83], [-10.56, 2.32, 36.45], [-9.17, 0.26, 35.51], [-9.16, 2.33, 33.99], [-10.55, 0.26, 33.16], [-10.55, 2.33, 31.59], [-9.15, 0.26, 30.75], [-9.15, 2.32, 29.24], [-10.55, 0.26, 28.31], [-7.78, 0.17, 25.37], [-9.2, 2.33, 26.83], [-13.34, 2.32, 36.45], [-11.95, 0.26, 35.51], [-11.94, 2.33, 33.99], [-13.34, 0.26, 33.16], [-13.34, 2.33, 31.59], [-11.92, 0.26, 30.8], [-11.92, 2.34, 29.23], [-13.33, 0.27, 28.48], [-10.89, 0.13, 25.69], [-12.01, 2.26, 26.85], [-16.12, 2.32, 36.45], [-14.73, 0.26, 35.51], [-14.72, 2.33, 33.99], [-16.12, 0.26, 33.16], [-16.12, 2.33, 31.59], [-14.75, 0.26, 30.8], [-14.7, 2.33, 29.25], [-16.12, 0.26, 28.28], [-13.43, 0.24, 26.13], [-14.75, 2.31, 26.88], [-18.91, 2.32, 36.45], [-17.51, 0.26, 35.51], [-17.5, 2.33, 33.99], [-18.9, 0.26, 33.16], [-18.9, 2.33, 31.59], [-17.51, 0.26, 30.76], [-17.51, 2.33, 29.25], [-18.9, 0.26, 28.28], [-15.95, 0.14, 25.45], [-17.51, 2.33, 26.84]], "largest_force_eV_per_A": 0.02}, "notes_on_the_results": {"warnings": ["The Fermi level has reached r²SCAN's own conduction band, whose carriers hold it back, so the barriers are less sure. The edges are read just behind the relaxed atoms.", "The joined cell has rearranged, moving an atom of Li in LiPd by 2.5 Å, and another search could end elsewhere.", "Alone, the slab of LiPd has rearranged, moving an atom of Li by 2.3 Å, much as in the joined cell. Its bare levels are that slab's, and the work is measured against it."]}, "run_times": ["structure search with the learned potential PET-MAD and D3 (195 atoms): 493 s on 16 vCPUs (Intel Xeon).", "r²SCAN+rVV10 potentials and edges of a bulk crystal in our DFT code (5 atoms): 4 s on 16 vCPUs (AMD EPYC).", "HSE06 band edges of a bulk crystal in our DFT code (5 atoms): 10 s on 16 vCPUs (AMD EPYC).", "r²SCAN+rVV10 relaxation of a slab in our DFT code, 5 runs (70 to 195 atoms): 55 to 865 s each on 16 vCPUs (AMD EPYC).", "r²SCAN+rVV10 single point of a slab in our DFT code, 4 runs (70 to 195 atoms): 86 to 596 s each on 16 vCPUs (Intel Xeon).", "r²SCAN+rVV10 single point of a slab in our DFT code (195 atoms): 309 s on 60 vCPUs (Intel Xeon)."]}